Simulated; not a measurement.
{"material": "Fm-3m Fe₃Si(110) on F-43m AlSb(110)", "family": "metals on semiconductors and insulators", "design": {"substrate": "AlSb", "film": "Fe3Si", "fit": 1}, "method": "One abrupt interface between two stoichiometric slabs in vacuum, at 0 K, with the film strained to the substrate. Indices are on the axes of each space group's standard setting. Each crystal was relaxed beforehand in r²SCAN+rVV10 in VASP. The learned potential PET-MAD ranked its faces and endings, and with D3 chose the arrangement, and but for magnetic metals and some other magnets set the film's thinning and inner displacements and each slab's far face, which DFT holds as they are. r²SCAN+rVV10 in our DFT code (PAW, 480 eV, dipole correction) relaxed up to 6 Å on each side of the interface, and the same atoms of each slab alone, for up to three pairs of endings. The values are those of the pair with the highest work of separation less the cost of its two cuts, which is the potential's less what the bare slabs gain in DFT. Band edges are those of the unstrained bulk crystals in HSE06, plus any spin–orbit shift from r²SCAN in VASP, lined up by the atoms' potentials in each slab's middle, and followed to the interface along any field there.", "check_against_measurements": {"summary": "The barriers were compared with published measurements on 249 pairs, whatever face was measured and with a pair's two barriers related by its measured gap, and were 0.45 eV off for electrons and 0.53 for holes (root mean square), with the largest misses on wide gaps. Their differences between two substrates under one metal beat predicting none, though for electrons only narrowly without the gaps of over 5 eV, but those between two metals on one substrate didn't: they were 0.44 eV off against 0.38, though 70% of those measured at 0.2 eV or more had the right sign. The works were compared with those of 62 pairs, mostly from liquid drops on ceramics or glass and then raised by 28% (the median by which the solid metals' calculated surface energies exceed their liquids' measured surface tensions), and were 0.76 J/m² too high on average, most of all on nitrides, SiC and diamond, and their differences were worse than predicting none (1.04 against 0.54 J/m²). The dipole is unchecked. Where two metals' barriers were calculated to differ by 0.65 eV or more, the measured difference was typically a third of that, so a ranking of metals is the calculation's, and may not hold in real contacts. The 25 electron barriers that were calculated at 0.6 eV or less, with 1.5 eV or more for holes, were 0.5 eV too low on average. About a fifth of the library was added after this comparison: most of its magnets, ordered alloys and semimetals, every crystal of over 24 atoms, and those with Pr, Nd or a noble gas. Eleven electron barriers with those metals, seven of them Cr's, were then 0.77 eV off, or 0.43 without Cr on BN, which was 2.2 eV too low. Three more were stopped unfinished.", "properties": {"electron barrier": {"bar": "missed, with an error in a change of substrate of 0.63 eV, against a bar of 0.40 and 1.31 for predicting no change", "least_change_taken_as_resolved": "0.65 eV"}, "hole barrier": {"bar": "missed, with an error in a change of substrate of 0.80 eV, against a bar of 0.40 and 1.71 for predicting no change", "least_change_taken_as_resolved": "0.8 eV"}}, "failed": {"a barrier's change between two metals on one substrate": "an error of 0.44 eV, against a bar of 0.40 and 0.38 for predicting no change", "work of separation": "an error in a change of 1.04 J/m², against a bar of 0.45 and 0.54 for predicting no change"}}, "known_limit": "Against measurements of liquid metals on crystals with a gap, this method's works of separation did worse than predicting no change. They are those of ideal, clean faces, and can be many times the measured ones, above all on diamond, SiC and nitrides. Our DFT code often warns that a k-mesh, which is shifted off Γ, lacks the crystal's symmetry. For 107 bulk crystals with that warning, the HSE06 gaps were within 0.1 eV of VASP's. Its effect on the slabs is untested.", "warnings": ["r²SCAN often makes a magnetic metal's moments too large, as it may Fe₃Si's.", "Nothing tests how far the two crystals would react in time, or whether this interface could be grown. Other faces, endings or oxygen contents can give very different values."], "substrate": {"formula": "AlSb", "space_group": "F-43m", "lattice_lengths_A": [6.165, 6.165, 6.165], "face": "(110)", "cells_in_the_ending": 1, "outer_planes_before_relaxing": "AlSb, AlSb at 2.2 Å", "on_the_relaxed_bare_face": "each element's outermost atom lies at a depth of 0.0 Å for Sb and 0.8 Å for Al", "hse06_gap_eV": 1.55, "r2scan_rvv10_gap_without_spin_orbit_coupling_eV": 1.45, "spin_orbit_coupling_included": true, "bare_ionisation_energy_eV": 5.07, "bare_electron_affinity_eV": 3.51}, "film": {"formula": "Fe3Si", "space_group": "Fm-3m", "lattice_lengths_A": [5.609, 5.609, 5.609], "face": "(110)", "cells_in_the_ending": 1, "outer_planes_before_relaxing": "Fe₃Si, Fe₃Si at 2.0 Å", "on_the_relaxed_bare_face": "each element's outermost atom lies at a depth of 0.0 Å for Fe and 0.0 Å for Si", "note": "The lattice lengths are the unstrained crystal's, and the bare levels the strained film's.", "bare_work_function_eV": 4.87}, "fit": "4 cells of Fe₃Si(110) on 3 of AlSb(110), with [1-10] along [1-1-2], in 80.6 Å² and 162 atoms; the film is strained by −4.8% and −4.8% in the plane and +5.3% along its normal", "values": {"electron_barrier_eV": 0.91, "hole_barrier_eV": 0.64, "work_of_separation_J_per_m2": 1.85, "shortest_distance_across_A": 2.42, "interface_dipole_eV": 0.45}, "standard_errors": {}, "definitions": {"electron_barrier_eV": "The substrate's conduction edge less the Fermi level.", "hole_barrier_eV": "The Fermi level less the substrate's valence edge.", "work_of_separation_J_per_m2": "The energy to part the interface into two relaxed slabs, with the film still strained.", "shortest_distance_across_A": "The shortest distance between an atom of the substrate and one of the film.", "interface_dipole_eV": "How far joining raises the film's levels against the substrate's, from where a common vacuum level puts them."}, "search": ["the learned potential PET-MAD, with D3's dispersion, relaxed 32 placings, and has a work of separation of 1.86 J/m² for this one", "AlSb ends, before relaxing and in one cell of its face, in AlSb, AlSb at 2.2 Å", "Fe₃Si ends, before relaxing and in one cell of its face, in Fe₃Si, Fe₃Si at 2.0 Å", "the potential has no spin, and was given Cr in place of Fe", "in the search, magnetic Fe₃Si kept its bulk's structure throughout"], "other_endings": [], "bonding": "shortest distance across 2.42 Å (Fe–Al, the film's atom first); contacts within 1.17 times their covalent radii and 0.7 Å of both atoms' shortest: Fe–Al 8.7 per nm² at 2.42–2.69 Å, Fe–Sb 9.9 per nm² at 2.59–2.97 Å, Si–Al 1.2 per nm² at 2.70 Å", "magnetism": ["bulk Fe₃Si is ferromagnetic, with 2.1 to 2.6 µB on Fe and 6.5 µB for each formula unit, which came lowest from 10 collinear starts in VASP's r²SCAN before it was relaxed, by 89 meV for each magnetic atom; longer and non-collinear orders weren't tried, and the real crystal's may differ", "in our DFT code's spheres, which differ from VASP's, its magnetic atoms nearest the interface have 1.9 to 2.8 µB on Fe, against 2.4 to 2.7 µB on Fe at the bare face; inside the slab they have 1.8 to 2.6 µB on Fe", "with spins started as in the bulk, the joined cell has 148.6 µB, and its parts 152.2"], "moments_of_the_structures_atoms_bohr_magnetons": [-0.0, -0.0, -0.0, -0.0, 0.0, 0.0, 0.0, -0.0, 0.0, 0.0, 0.0, -0.0, 0.0, 0.0, 0.0, -0.0, 0.0, 0.0, 0.01, 0.0, -0.03, 0.0, -0.0, -0.0, -0.0, -0.0, -0.0, -0.0, -0.0, -0.0, -0.0, -0.0, -0.0, -0.0, -0.0, -0.0, -0.0, -0.0, -0.0, -0.0, 0.01, 0.01, -0.03, -0.02, -0.0, 0.0, 0.0, -0.0, -0.0, 0.0, 0.0, -0.0, -0.0, 0.0, 0.0, 0.0, -0.0, 0.0, 0.0, 0.0, 0.0, 0.0, 0.01, 0.01, -0.01, -0.01, 2.69, 2.39, 2.41, -0.11, 2.6, 1.84, 1.83, -0.08, 2.59, 1.79, 1.77, -0.08, 2.6, 1.73, 1.76, -0.08, 2.62, 1.74, 1.61, -0.07, 2.66, 2.05, 2.15, -0.08, 2.69, 2.4, 2.39, -0.11, 2.6, 1.84, 1.85, -0.08, 2.59, 1.8, 1.79, -0.08, 2.61, 1.69, 1.74, -0.08, 2.65, 1.55, 1.68, -0.07, 2.77, 1.92, 2.27, -0.1, 2.7, 2.39, 2.41, -0.11, 2.6, 1.84, 1.84, -0.08, 2.6, 1.78, 1.75, -0.08, 2.6, 1.71, 1.78, -0.08, 2.62, 1.69, 1.56, -0.07, 2.8, 2.09, 2.32, -0.1, 2.69, 2.41, 2.39, -0.11, 2.6, 1.85, 1.84, -0.08, 2.59, 1.79, 1.78, -0.08, 2.61, 1.75, 1.73, -0.08, 2.65, 1.52, 1.53, -0.07, 2.59, 2.13, 2.09, -0.09], "structure": {"cell_A": [[4.359, 6.165, 0.0], [-8.719, 6.165, 0.0], [0.0, 0.0, 48.0]], "symbols": "Al Sb Al Sb Al Sb Al Sb Al Sb Al Sb Al Sb Al Sb Al Sb Al Sb Al Sb Al Sb Al Sb Al Sb Al Sb Al Sb Al Sb Al Sb Al Sb Al Sb Al Sb Al Sb Al Sb Al Sb Al Sb Al Sb Al Sb Al Sb Al Sb Al Sb Al Sb Al Sb Al Sb Fe Fe Fe Si Fe Fe Fe Si Fe Fe Fe Si Fe Fe Fe Si Fe Fe Fe Si Fe Fe Fe Si Fe Fe Fe Si Fe Fe Fe Si Fe Fe Fe Si Fe Fe Fe Si Fe Fe Fe Si Fe Fe Fe Si Fe Fe Fe Si Fe Fe Fe Si Fe Fe Fe Si Fe Fe Fe Si Fe Fe Fe Si Fe Fe Fe Si Fe Fe Fe Si Fe Fe Fe Si Fe Fe Fe Si Fe Fe Fe Si Fe Fe Fe Si Fe Fe Fe Si", "substrate_atoms": 66, "positions_from_the_learned_potential_A": [[-4.37, 6.65, 7.45], [-2.18, 7.9, 6.64], [-2.18, 9.22, 8.97], [-4.36, 10.77, 9.11], [-4.36, 6.19, 11.27], [-2.18, 7.74, 11.22], [-2.18, 9.25, 13.42], [-4.36, 10.79, 13.42], [-4.36, 6.17, 15.6], [-2.18, 7.71, 15.6], [-2.18, 9.25, 17.78], [-4.36, 10.79, 17.78], [-4.36, 6.17, 19.96], [-2.18, 7.71, 19.96], [-2.18, 9.25, 22.14], [-4.36, 10.79, 22.14], [-4.39, 6.22, 24.27], [-2.15, 7.65, 24.29], [-2.21, 9.33, 26.31], [-4.47, 10.69, 26.37], [-4.23, 5.61, 28.81], [-2.27, 8.16, 28.68], [-0.01, 0.49, 7.45], [-6.54, 7.9, 6.64], [-6.54, 9.22, 8.97], [0.0, 4.61, 9.11], [-0.0, 0.02, 11.27], [-6.54, 7.74, 11.22], [-6.54, 9.25, 13.42], [0.0, 4.62, 13.42], [0.0, 0.0, 15.6], [-6.54, 7.71, 15.6], [-6.54, 9.25, 17.78], [0.0, 4.62, 17.78], [-8.72, 6.17, 19.96], [-6.54, 7.71, 19.96], [2.18, 3.08, 22.14], [0.0, 4.62, 22.14], [4.33, 6.16, 24.28], [-6.6, 7.71, 24.35], [-6.59, 9.15, 26.6], [0.04, 4.73, 26.67], [-4.52, 11.91, 28.7], [-6.56, 7.16, 28.51], [-0.01, 6.65, 7.45], [-2.18, 1.73, 6.64], [-2.18, 3.06, 8.97], [-4.36, 4.61, 9.11], [-0.0, 6.19, 11.27], [-2.18, 1.57, 11.22], [-2.18, 3.08, 13.42], [-4.36, 4.62, 13.42], [0.0, 6.17, 15.6], [-2.18, 1.54, 15.6], [-2.18, 3.08, 17.78], [-4.36, 4.62, 17.78], [0.0, 6.17, 19.96], [-2.18, 1.54, 19.96], [-2.18, 3.08, 22.14], [-4.36, 4.62, 22.14], [0.03, 6.11, 24.36], [2.18, 7.7, 24.3], [-2.09, 3.2, 26.35], [-4.32, 4.6, 26.38], [0.03, 6.58, 28.7], [-1.86, 1.66, 28.53], [0.05, 6.95, 41.36], [0.05, 4.64, 41.36], [-2.13, 6.18, 41.36], [-2.13, 8.49, 41.36], [-3.22, 6.95, 39.27], [-1.04, 7.72, 39.27], [1.14, 6.18, 39.27], [-1.04, 5.41, 39.27], [0.05, 6.95, 37.19], [0.05, 4.64, 37.19], [-2.13, 6.18, 37.19], [2.23, 5.41, 37.19], [-3.22, 6.95, 35.1], [-1.04, 7.72, 35.1], [1.14, 6.18, 35.1], [-1.04, 5.41, 35.1], [0.05, 6.95, 33.01], [0.05, 4.64, 33.01], [-2.13, 6.18, 33.01], [-2.13, 8.49, 33.01], [-3.22, 6.95, 30.92], [-1.04, 7.72, 30.92], [1.14, 6.18, 30.92], [-1.04, 5.41, 30.92], [-4.31, 10.04, 41.36], [-4.31, 7.72, 41.36], [-6.49, 9.27, 41.36], [2.23, 5.41, 41.36], [1.14, 3.87, 39.27], [-5.4, 10.81, 39.27], [-3.22, 9.27, 39.27], [-5.4, 8.49, 39.27], [-4.31, 10.04, 37.19], [-4.31, 7.72, 37.19], [-6.49, 9.27, 37.19], [-2.13, 8.49, 37.19], [1.14, 3.87, 35.1], [-5.4, 10.81, 35.1], [-3.22, 9.27, 35.1], [-5.4, 8.49, 35.1], [-4.31, 10.04, 33.01], [-4.31, 7.72, 33.01], [-6.49, 9.27, 33.01], [2.23, 5.41, 33.01], [1.14, 3.87, 30.92], [-5.4, 10.81, 30.92], [-3.22, 9.27, 30.92], [-5.4, 8.49, 30.92], [-2.13, 3.87, 41.36], [-2.13, 1.56, 41.36], [-4.31, 3.1, 41.36], [-4.31, 5.41, 41.36], [-5.4, 3.87, 39.27], [-3.22, 4.64, 39.27], [-1.04, 3.1, 39.27], [-3.22, 2.33, 39.27], [-2.13, 3.87, 37.19], [-2.13, 1.56, 37.19], [-4.31, 3.1, 37.19], [0.05, 2.33, 37.19], [-5.4, 3.87, 35.1], [-3.22, 4.64, 35.1], [-1.04, 3.1, 35.1], [-3.22, 2.33, 35.1], [-2.13, 3.87, 33.01], [-2.13, 1.56, 33.01], [-4.31, 3.1, 33.01], [-4.31, 5.41, 33.01], [-5.4, 3.87, 30.92], [-3.22, 4.64, 30.92], [-1.04, 3.1, 30.92], [-3.22, 2.33, 30.92], [-6.49, 6.95, 41.36], [-6.49, 4.64, 41.36], [-8.67, 6.18, 41.36], [0.05, 2.33, 41.36], [-1.04, 0.79, 39.27], [-7.58, 7.72, 39.27], [-5.4, 6.18, 39.27], [-7.58, 5.41, 39.27], [-6.49, 6.95, 37.19], [-6.49, 4.64, 37.19], [-8.67, 6.18, 37.19], [-4.31, 5.41, 37.19], [-1.04, 0.79, 35.1], [-7.58, 7.72, 35.1], [-5.4, 6.18, 35.1], [-7.58, 5.41, 35.1], [-6.49, 6.95, 33.01], [-6.49, 4.64, 33.01], [-8.67, 6.18, 33.01], [0.05, 2.33, 33.01], [-1.04, 0.79, 30.92], [-7.58, 7.72, 30.92], [-5.4, 6.18, 30.92], [-7.58, 5.41, 30.92]], "relaxed_positions_A": [[-4.37, 6.65, 7.45], [-2.18, 7.9, 6.64], [-2.18, 9.22, 8.97], [-4.36, 10.77, 9.11], [-4.36, 6.19, 11.27], [-2.18, 7.74, 11.22], [-2.18, 9.25, 13.42], [-4.36, 10.79, 13.42], [-4.36, 6.17, 15.6], [-2.18, 7.71, 15.6], [-2.18, 9.25, 17.78], [-4.36, 10.79, 17.78], [-4.36, 6.17, 19.96], [-2.18, 7.71, 19.96], [-2.18, 9.25, 22.14], [-4.36, 10.79, 22.14], [-4.37, 6.19, 24.31], [-2.16, 7.69, 24.31], [-2.19, 9.35, 26.37], [-4.47, 10.68, 26.42], [-4.17, 5.79, 28.84], [-2.31, 8.02, 28.66], [-0.01, 0.49, 7.45], [-6.54, 7.9, 6.64], [-6.54, 9.22, 8.97], [0.0, 4.61, 9.11], [-0.0, 0.02, 11.27], [-6.54, 7.74, 11.22], [-6.54, 9.25, 13.42], [0.0, 4.62, 13.42], [0.0, 0.0, 15.6], [-6.54, 7.71, 15.6], [-6.54, 9.25, 17.78], [0.0, 4.62, 17.78], [-8.72, 6.17, 19.96], [-6.54, 7.71, 19.96], [2.18, 3.08, 22.14], [0.0, 4.62, 22.14], [4.33, 6.15, 24.31], [-6.58, 7.7, 24.34], [-6.6, 9.13, 26.6], [0.03, 4.69, 26.62], [-4.52, 11.84, 28.8], [-6.6, 7.18, 28.5], [-0.01, 6.65, 7.45], [-2.18, 1.73, 6.64], [-2.18, 3.06, 8.97], [-4.36, 4.61, 9.11], [-0.0, 6.19, 11.27], [-2.18, 1.57, 11.22], [-2.18, 3.08, 13.42], [-4.36, 4.62, 13.42], [0.0, 6.17, 15.6], [-2.18, 1.54, 15.6], [-2.18, 3.08, 17.78], [-4.36, 4.62, 17.78], [0.0, 6.17, 19.96], [-2.18, 1.54, 19.96], [-2.18, 3.08, 22.14], [-4.36, 4.62, 22.14], [0.02, 6.13, 24.35], [2.18, 7.7, 24.31], [-2.12, 3.14, 26.42], [-4.31, 4.62, 26.46], [-0.05, 6.42, 28.71], [-1.94, 1.56, 28.6], [0.04, 6.95, 41.26], [0.04, 4.64, 41.26], [-2.13, 6.18, 41.26], [-2.13, 8.49, 41.26], [-3.22, 6.95, 39.17], [-1.04, 7.72, 39.17], [1.13, 6.18, 39.17], [-1.04, 5.41, 39.17], [0.04, 6.95, 37.08], [0.04, 4.64, 37.08], [-2.13, 6.18, 37.08], [2.22, 5.41, 37.08], [-3.22, 6.95, 35.04], [-1.03, 7.72, 35.04], [1.12, 6.2, 35.04], [-1.04, 5.41, 35.01], [0.05, 6.96, 33.0], [0.08, 4.63, 32.99], [-2.15, 6.2, 32.99], [-2.13, 8.49, 32.97], [-3.23, 6.97, 30.95], [-0.98, 7.7, 30.9], [1.12, 6.25, 30.82], [-1.03, 5.4, 31.05], [-4.31, 10.04, 41.26], [-4.31, 7.72, 41.26], [-6.49, 9.26, 41.26], [2.22, 5.41, 41.26], [1.13, 3.87, 39.17], [-5.4, 10.81, 39.17], [-3.22, 9.26, 39.17], [-5.4, 8.49, 39.17], [-4.31, 10.04, 37.08], [-4.31, 7.72, 37.08], [-6.49, 9.26, 37.08], [-2.13, 8.49, 37.08], [1.14, 3.88, 35.05], [-5.39, 10.8, 35.04], [-3.23, 9.27, 35.04], [-5.4, 8.5, 35.02], [-4.29, 10.04, 33.0], [-4.29, 7.72, 33.0], [-6.52, 9.3, 33.0], [2.23, 5.42, 32.98], [1.14, 3.9, 30.96], [-5.34, 10.8, 30.91], [-3.26, 9.33, 30.79], [-5.38, 8.54, 31.07], [-2.13, 3.87, 41.26], [-2.13, 1.56, 41.26], [-4.31, 3.1, 41.26], [-4.31, 5.41, 41.26], [-5.4, 3.87, 39.17], [-3.22, 4.64, 39.17], [-1.04, 3.1, 39.17], [-3.22, 2.33, 39.17], [-2.13, 3.87, 37.08], [-2.13, 1.56, 37.08], [-4.31, 3.1, 37.08], [0.04, 2.33, 37.08], [-5.4, 3.87, 35.06], [-3.21, 4.63, 35.03], [-1.06, 3.11, 35.04], [-3.22, 2.33, 35.02], [-2.12, 3.87, 32.98], [-2.11, 1.54, 32.99], [-4.35, 3.13, 33.02], [-4.31, 5.43, 32.98], [-5.39, 3.89, 30.91], [-3.19, 4.64, 30.9], [-1.11, 3.12, 30.75], [-3.25, 2.38, 31.11], [-6.49, 6.95, 41.26], [-6.49, 4.64, 41.26], [-8.67, 6.18, 41.26], [0.04, 2.33, 41.26], [-1.04, 0.79, 39.17], [-7.58, 7.72, 39.17], [-5.4, 6.18, 39.17], [-7.58, 5.41, 39.17], [-6.49, 6.95, 37.08], [-6.49, 4.64, 37.08], [-8.67, 6.18, 37.08], [-4.31, 5.41, 37.08], [-1.05, 0.79, 35.05], [-7.57, 7.72, 35.04], [-5.42, 6.19, 35.04], [-7.58, 5.41, 35.02], [-6.49, 6.97, 33.01], [-6.45, 4.62, 33.01], [-8.7, 6.22, 33.02], [0.04, 2.34, 32.95], [-1.01, 0.79, 30.96], [-7.52, 7.74, 30.86], [-5.47, 6.24, 30.88], [-7.58, 5.43, 31.15]], "largest_force_eV_per_A": 0.06}, "run_times": ["structure search with the learned potential PET-MAD and D3 (162 atoms): 240 s on 16 vCPUs (AMD EPYC).", "r²SCAN+rVV10 potentials and edges of a bulk crystal in our DFT code (2 atoms): 8 s on 16 vCPUs (AMD EPYC).", "HSE06 band edges of a bulk crystal in our DFT code (2 atoms): 15 s on 16 vCPUs (AMD EPYC).", "r²SCAN+rVV10 relaxation of a slab in our DFT code, 3 runs (66 to 162 atoms): 42 to 4,045 s each on 16 vCPUs (Intel Xeon).", "r²SCAN+rVV10 single point of a slab in our DFT code (162 atoms): 1,834 s on 60 vCPUs (Intel Xeon).", "r²SCAN+rVV10 single point of a slab in our DFT code, 2 runs (66 to 96 atoms): 201 to 247 s each on 16 vCPUs (Intel Xeon)."]}